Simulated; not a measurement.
{"formula": "La2O2(SeO3)", "space_group": "Pc", "property": "orbital make-up of the electronic states", "method": {"name": "r²SCAN, with Löwdin's projections of the states", "program": "our DFT code", "known_error": "In our tests on 61 crystals, our DFT code and VASP agreed within 0.05 eV on a centre and 1 point on a share nine times in ten, but another choice of orbitals often changes a share by 10 to 60% of itself, and typically moves a centre by 0.1 eV, or by 0.3 for an early metal's d and 0.7 for a metal's p."}, "notes": ["Our DFT code projects the states on free atoms' orbitals, made orthogonal by Löwdin's method, and our own script averages over energy, so counts and shares are approximate.", "A shell's centre is the mean energy of the middle 80% of its filled states, over all its element's atoms, and its marks are the means around their 10% and 90% points. Its count includes its share of the bonds, so a formally empty shell has one too.", "What a shell has below the lowest energy that is counted, as in the 2s bands of N, O and F, is left out, so its count can be short.", "Energies are from the valence-band top, and states are counted down to −12 eV. A shell may have gaps between its marks, so its centre is a mean and needn't be a level. Weight in a distant band can pull a mark far out, and the centre too.", "The shares of the highest filled and the lowest empty state are means over any states that are degenerate with them. Those within 0.3 eV can differ, since a flatter band nearby can outweigh that state.", "The rest of the states lies in shells that aren't named, such as most elements' outer s, or in no orbital, as between the atoms. Most metals' empty p shells aren't projected on, so their neighbours' counts and shares take in part of that weight.", "The d shell of La is wide enough to take in part of the neighbours' states, so its weight in the filled states can be too high.", "The f shell of La is empty in the free atom, so its count is mixed in from other states, and its weight in the filled states depends much on the projection.", "r²SCAN puts the empty f levels of La too low, so their share of the lowest empty states can be too high.", "These states are calculated without spin–orbit coupling, which would split Se 4p.", "The remaining notes are on the crystal's structure and ground state.", "The gap in r²SCAN is typically 20 to 30% too narrow, by our tests."], "caution": "The crystal's structure or ground state is in some doubt; see the notes after the results.", "structure": {"cell": {"a": 8.858, "b": 11.278, "c": 5.719, "beta": 108.39}, "sites": [["La", "2a", 0, 0.1097, 0], ["La", "2a", 0.338, 0.1154, 0.6548], ["La", "2a", 0.6402, 0.3838, 0.8163], ["La", "2a", 0.6615, 0.111, 0.3373], ["Se", "2a", 0.3237, 0.3697, 0.1417], ["Se", "2a", 0.9628, 0.3645, 0.4531], ["O", "2a", 0.0286, 0.2518, 0.6532], ["O", "2a", 0.1654, 0.0007, 0.8298], ["O", "2a", 0.2466, 0.261, 0.2734], ["O", "2a", 0.4498, 0.2902, 0.0253], ["O", "2a", 0.4567, 0.4427, 0.3846], ["O", "2a", 0.4938, 0.0119, 0.9921], ["O", "2a", 0.6073, 0.2129, 0.6736], ["O", "2a", 0.8197, 0.4312, 0.5529], ["O", "2a", 0.8339, 0.0018, 0.1665], ["O", "2a", 0.8457, 0.2883, 0.1967]], "relaxed_in": "r²SCAN", "starting_structure": "a guess, made by putting other elements into another crystal's structure, and relaxing or resizing it with learned potentials"}, "values": {"filled_shells": {"La 5d": {"electrons_per_atom": 1.2, "centre_eV": -2.01, "lower_mark_eV": -4.6, "upper_mark_eV": -0.8}, "La 4f": {"electrons_per_atom": 0.2, "centre_eV": -1.1, "lower_mark_eV": -2.9, "upper_mark_eV": -0.2}, "Se 4p": {"electrons_per_atom": 2.1, "centre_eV": -5.22, "lower_mark_eV": -6.3, "upper_mark_eV": -1.7}, "O 2p": {"electrons_per_atom": 4.8, "centre_eV": -2.18, "lower_mark_eV": -5.5, "upper_mark_eV": -0.5}}, "shares_within_0.3_eV_of_the_valence_band_top_percent": {"O 2p": 85, "La 5d": 5, "La 4f": 4, "the rest": 5}, "shares_within_0.3_eV_of_the_conduction_band_bottom_percent": {"La 5d": 36, "Se 4p": 24, "La 4f": 15, "O 2p": 11, "the rest": 13}, "shares_of_the_highest_filled_state_percent": {"O 2p": 87, "La 4f": 4, "La 5d": 3, "the rest": 6}, "shares_of_the_lowest_empty_state_percent": {"Se 4p": 33, "La 5d": 28, "O 2p": 14, "La 4f": 8, "the rest": 17}}, "ground_state": {"method": "r²SCAN", "program": "our DFT code", "energy_above_hull_meV_per_atom": 8, "magnetic_order": "none"}, "notes_on_the_results": {"notes": ["The remaining notes are on the crystal's structure and ground state.", "The crystal lies 8 meV per atom above another structure of this formula, one from our own calculations in space group Cmc2_1."]}, "run_times": {"this_property": ["Our DFT code, r²SCAN single point with density of states (32 atoms, 45 k-points, 350-point k-mesh for the density of states): 2.9 min on 16 vCPUs (AMD EPYC)."]}}